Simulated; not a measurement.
{"formula": "Y2CrIr3", "space_group": "R-3m", "property": "orbital make-up of the electronic states", "method": {"name": "r²SCAN, with Löwdin's projections of the states", "program": "our DFT code", "known_error": "In our tests on 61 crystals, our DFT code and VASP agreed within 0.05 eV on a centre and 1 point on a share nine times in ten, but another choice of orbitals often changes a share by 10 to 60% of itself, and typically moves a centre by 0.1 eV, or by 0.3 for an early metal's d and 0.7 for a metal's p."}, "notes": ["Our DFT code projects the states on free atoms' orbitals, made orthogonal by Löwdin's method, and our own script averages over energy, so counts and shares are approximate.", "A shell's centre is the mean energy of the middle 80% of its filled states, over all its element's atoms, and its marks are the means around their 10% and 90% points. Its count includes its share of the bonds, so a formally empty shell has one too.", "Energies are from the Fermi level, and states are counted down to −12 eV, or −17 for Y 4d and Cr 3d. A shell may have gaps between its marks, so its centre is a mean and needn't be a level. Weight in a distant band can pull a mark far out, and the centre too.", "Densities of states are of both spins, and are converged to about 5%, except beside narrow peaks and in dips. Those at the Fermi level are averaged over about 0.1 eV, so beside a steep edge they take in its tail.", "The rest of the states lies in shells that aren't named, such as most elements' outer s, or in no orbital, as between the atoms. Most metals' empty p shells aren't projected on, so their neighbours' counts and shares take in part of that weight.", "The d shell of Y is wide enough to take in part of the neighbours' states, so its weight in the filled states and at the Fermi level can be too high.", "These states are calculated without spin–orbit coupling, which would split Ir 5d.", "The remaining notes are on the crystal's structure and ground state.", "r²SCAN can give a metal moments that are too large, or that the real one lacks, and can choose the wrong order."], "values": {"filled_shells": {"Y 4d": {"electrons_per_atom": 2.1, "centre_eV": -2.8, "lower_mark_eV": -5.2, "upper_mark_eV": -0.6}, "Cr 3d": {"electrons_per_atom": 5.0, "centre_eV": -2.23, "lower_mark_eV": -4.5, "upper_mark_eV": -0.5}, "Ir 5d": {"electrons_per_atom": 8.0, "centre_eV": -3.01, "lower_mark_eV": -4.9, "upper_mark_eV": -0.9}}, "states_at_the_fermi_level_per_eV_per_atom": 0.63, "mean_states_per_eV_per_atom_in_ranges_from_the_fermi_level": {"−1.5 to 0 eV": 0.94, "−0.3 to 0 eV": 0.58, "0 to 0.3 eV": 0.65, "0 to 1.5 eV": 0.67}, "shares_at_the_fermi_level_percent": {"Ir 5d": 37, "Cr 3d": 31, "Y 4d": 20, "the rest": 12}, "states_at_the_fermi_level_per_eV_per_atom_of_its_element": {"Y 4d": 0.38, "Cr 3d": 1.15, "Ir 5d": 0.46}}, "structure": {"cell": {"a": 5.49, "c": 12.206}, "sites": [["Y", "6c", 0, 0, 0.3737], ["Cr", "3a", 0, 0, 0], ["Ir", "9d", 0.5, 0, 0.5]], "relaxed_in": "r²SCAN", "starting_structure": "a guess, made by putting other elements into another crystal's structure, and relaxing or resizing it with learned potentials"}, "ground_state": {"method": "r²SCAN", "program": "our DFT code", "energy_above_hull_meV_per_atom": 0, "magnetic_order": "antiferromagnetic"}, "notes_on_the_results": {"notes": ["Within 1.5 eV of the Fermi level the density of states, per eV and atom and averaged over about 0.1 eV, is highest (1.46) at −1.25 eV. Within 1.5 eV of the Fermi level it is lowest (0.39) at +1.35 eV."]}, "run_times": {"this_property": ["Our DFT code, r²SCAN single point with density of states (12 atoms, 8×8×8 k-mesh, 14×14×14 k-mesh for the density of states, spin-polarised): 88 s on 16 vCPUs (AMD EPYC)."]}}